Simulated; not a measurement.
{"formula": "Gd3ScO6", "space_group": "R-3", "property": "refractive index and optical absorption", "method": {"name": "r²SCAN by independent particles, moved to HSE06's gap, without excitons, local fields, phonons or spin–orbit coupling", "program": "dft", "known_error": "We have no test on magnets, and in our tests on 54 other crystals with direct gaps over 1.2 eV, it missed the refractive index measured below the gap by 3% on average."}, "notes": ["In a magnet one shift for all transitions is crude, and those within an ion's own shell, which colour many such crystals, are missing. r²SCAN misplaces the f levels of Gd, so the transitions from or to them are unreliable.", "The remaining notes are on the crystal's structure and ground state.", "The gap in r²SCAN is typically 20 to 30% too narrow, by our tests.", "r²SCAN can choose the wrong magnetic order, or give one to a crystal that really has none."], "structure": {"cell": {"a": 9.583, "c": 11.068}, "sites": [["Gd", "18f", 0.0409, 0.267, 0.2056], ["Sc", "3a", 0, 0, 0], ["Sc", "3b", 0, 0, 0.5], ["O", "18f", 0.0276, 0.1845, 0.8814], ["O", "18f", 0.0281, 0.2074, 0.404]], "relaxed_in": "r²SCAN", "starting_structure": "a guess, made by putting other elements into another crystal's structure, and relaxing or resizing it with learned potentials"}, "values": {"refractive_index_at_long_wavelengths": 1.96, "electronic_permittivity": 3.84, "refractive_index_at_589_nm": 1.99, "refractive_index_at_589_nm_by_polarisation": {"across c": 2.0, "along c": 1.98}, "birefringence_at_long_wavelengths": 0.011, "birefringence_at_589_nm": 0.011, "abbe_number": 43, "onset_of_direct_absorption_at_1_per_μm_eV": 5.99, "onset_above_band_gap_eV": 0.12, "onset_of_direct_absorption_at_10_per_μm_eV": 6.27, "direct_absorption_at_589_nm_per_μm": 0, "efficiency_of_an_ideal_solar_cell_0.5_μm_thick_by_direct_absorption_percent": 0.0}, "ground_state": {"method": "r²SCAN", "program": "dft", "energy_above_hull_meV_per_atom": 0, "magnetic_order": "antiferromagnetic"}, "notes_on_the_results": {"notes": ["Every transition is moved up by 1.27 eV, which makes the least direct gap 5.94 eV, as in HSE06. The band gap in HSE06 is 5.87 eV, and without phonons nothing is absorbed between the two.", "The transition across r²SCAN's least direct gap, at Γ, is allowed: its Kane energy 2|p|²/m is 1.2 eV, as a mean over polarisations (1.8 across c and 0.00 along c). That is summed over the 2 transitions within about 0.03 eV of the lowest.", "Some polarisation reaches 1 per μm at 5.96 eV, and at 6.17 eV all of them do, a spread of 0.21 eV. By axis, it is first reached at 5.96 eV across c and 6.17 eV along c.", "Up to 13 eV, the mean ε₂, smoothed, has a peak of 5.3 at 9.5 eV.", "The onsets share the error of HSE06's gap. In our tests on crystals other than halides to which it gave 4 to 6 eV, HSE06 missed 14 measured band gaps by 0.4 eV on average, nearly always too narrow, and 28 edges of absorption by as much, either way."]}, "run_times": {"this_property": ["HSE06 single point with band energies (20 atoms, 3×3×3 k-mesh, bands at 3 k-points, spin-polarised): 4.3 min on 16 vCPUs (Intel Xeon).", "r²SCAN single point with independent-particle optics, 2 runs (20 atoms, 128 k-points, spin-polarised): 96 s (1 k-point for the optics, 121 empty bands) and 12 min (144 empty bands) on 16 vCPUs.", "Together these used 4.6 vCPU-hours."]}}